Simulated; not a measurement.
{"material": "Fm-3m Th(100) on Fd-3m C(100)", "family": "metals on semiconductors and insulators", "design": {"substrate": "C", "film": "Th", "fit": 1}, "method": "One abrupt interface between two stoichiometric slabs in vacuum, at 0 K, with the film strained to the substrate. Indices are on the axes of each space group's standard setting. Each crystal was relaxed beforehand in r²SCAN+rVV10 in VASP. The learned potential PET-MAD ranked its faces and endings, and with D3 chose the arrangement, and but for magnetic metals and some other magnets set the film's thinning and inner displacements and each slab's far face, which DFT holds as they are. r²SCAN+rVV10 in our DFT code (PAW, 480 eV, dipole correction) relaxed up to 6 Å on each side of the interface, and the same atoms of each slab alone, for up to three pairs of endings. The values are those of the pair with the highest work of separation less the cost of its two cuts, which is the potential's less what the bare slabs gain in DFT. Band edges are those of the unstrained bulk crystals in HSE06, plus any spin–orbit shift from r²SCAN in VASP, lined up by the atoms' potentials in each slab's middle, and followed to the interface along any field there.", "check_against_measurements": {"summary": "The barriers were compared with published measurements on 249 pairs, whatever face was measured and with a pair's two barriers related by its measured gap, and were 0.45 eV off for electrons and 0.53 for holes (root mean square), with the largest misses on wide gaps. Their differences between two substrates under one metal beat predicting none, though for electrons only narrowly without the gaps of over 5 eV, but those between two metals on one substrate didn't: they were 0.44 eV off against 0.38, though 70% of those measured at 0.2 eV or more had the right sign. The works were compared with those of 62 pairs, mostly from liquid drops on ceramics or glass and then raised by 28% (the median by which the solid metals' calculated surface energies exceed their liquids' measured surface tensions), and were 0.76 J/m² too high on average, most of all on nitrides, SiC and diamond, and their differences were worse than predicting none (1.04 against 0.54 J/m²). The dipole is unchecked. Where two metals' barriers were calculated to differ by 0.65 eV or more, the measured difference was typically a third of that, so a ranking of metals is the calculation's, and may not hold in real contacts. The 25 electron barriers that were calculated at 0.6 eV or less, with 1.5 eV or more for holes, were 0.5 eV too low on average. About a fifth of the library was added after this comparison: most of its magnets, ordered alloys and semimetals, every crystal of over 24 atoms, and those with Pr, Nd or a noble gas. Eleven electron barriers with those metals, seven of them Cr's, were then 0.77 eV off, or 0.43 without Cr on BN, which was 2.2 eV too low. Three more were stopped unfinished.", "properties": {"electron barrier": {"bar": "missed, with an error in a change of substrate of 0.63 eV, against a bar of 0.40 and 1.31 for predicting no change", "least_change_taken_as_resolved": "0.65 eV"}, "hole barrier": {"bar": "missed, with an error in a change of substrate of 0.80 eV, against a bar of 0.40 and 1.71 for predicting no change", "least_change_taken_as_resolved": "0.8 eV"}}, "failed": {"a barrier's change between two metals on one substrate": "an error of 0.44 eV, against a bar of 0.40 and 0.38 for predicting no change", "work of separation": "an error in a change of 1.04 J/m², against a bar of 0.45 and 0.54 for predicting no change"}}, "known_limit": "Against measurements of liquid metals on crystals with a gap, this method's works of separation did worse than predicting no change. They are those of ideal, clean faces, and can be many times the measured ones, above all on diamond, SiC and nitrides. Our DFT code often warns that a k-mesh, which is shifted off Γ, lacks the crystal's symmetry. For 107 bulk crystals with that warning, the HSE06 gaps were within 0.1 eV of VASP's. Its effect on the slabs is untested.", "warnings": ["Nothing tests how far the two crystals would react in time, or whether this interface could be grown. Other faces, endings or oxygen contents can give very different values."], "caution": "Some of these results are doubtful; see the notes after them.", "substrate": {"formula": "C", "space_group": "Fd-3m", "lattice_lengths_A": [3.559, 3.559, 3.559], "face": "(100)", "cells_in_the_ending": 1, "outer_planes_before_relaxing": "C, C at 0.9 Å, C at 1.8 Å, C at 2.7 Å", "hse06_gap_eV": 5.3, "r2scan_rvv10_gap_without_spin_orbit_coupling_eV": 4.34, "spin_orbit_coupling_included": false, "bare_ionisation_energy_eV": 6.32, "bare_electron_affinity_eV": 1.01}, "film": {"formula": "Th", "space_group": "Fm-3m", "lattice_lengths_A": [5.022, 5.022, 5.022], "face": "(100)", "cells_in_the_ending": 1, "outer_planes_before_relaxing": "Th, Th at 2.5 Å", "note": "The lattice lengths are the unstrained crystal's, and the bare levels the strained film's.", "bare_work_function_eV": 3.52}, "fit": "1 cell of Th(100) on 2 of C(100), with [01-1] along [001], in 12.7 Å² and 41 atoms; the film is strained by +0.2% and +0.2% in the plane and +0.6% along its normal", "values": {"electron_barrier_eV": 4.14, "hole_barrier_eV": 1.17, "work_of_separation_J_per_m2": 4.66, "shortest_distance_across_A": 2.5, "interface_dipole_eV": -1.63}, "standard_errors": {}, "definitions": {"electron_barrier_eV": "The substrate's conduction edge less the Fermi level.", "hole_barrier_eV": "The Fermi level less the substrate's valence edge.", "work_of_separation_J_per_m2": "The energy to part the interface into two relaxed slabs, with the film still strained.", "shortest_distance_across_A": "The shortest distance between an atom of the substrate and one of the film.", "interface_dipole_eV": "How far joining raises the film's levels against the substrate's, from where a common vacuum level puts them."}, "search": ["the learned potential PET-MAD, with D3's dispersion, relaxed 32 placings, and has a work of separation of 4.40 J/m² for this one", "C ends, before relaxing and in one cell of its face, in C, C at 0.9 Å, C at 1.8 Å, C at 2.7 Å", "the far face of C, away from the interface, is capped with hydrogen, which the count of atoms includes"], "other_endings": [], "bonding": "shortest distance across 2.50 Å (Th–C, the film's atom first); contacts within 1.17 times their covalent radii and 0.7 Å of both atoms' shortest: Th–C 47.4 per nm² at 2.50–2.98 Å", "structure": {"cell_A": [[2.516, 2.516, 0.0], [-2.516, 2.516, 0.0], [0.0, 0.0, 40.32]], "symbols": "C C C C C C C C C C C C C C C C H H C C C C C C C C C C C C C C C C H H Th Th Th Th Th", "substrate_atoms": 36, "positions_from_the_learned_potential_A": [[0.15, 1.26, 8.32], [2.51, 2.52, 9.15], [-1.26, 2.52, 10.05], [-1.26, 3.77, 10.94], [-0.0, 1.26, 11.82], [0.0, 0.0, 12.71], [-1.26, 2.52, 13.6], [1.26, 1.26, 14.49], [0.0, 1.26, 15.38], [0.0, 0.0, 16.27], [-1.26, 2.52, 17.16], [-1.25, 3.78, 18.04], [-0.0, 1.26, 18.91], [-0.0, 0.06, 19.82], [-1.26, 2.51, 20.73], [-0.89, 3.77, 21.56], [-0.25, 1.26, 7.3], [1.15, 1.26, 8.07], [0.15, 3.78, 8.32], [-0.01, 2.52, 9.15], [1.26, 2.52, 10.05], [-1.26, 1.26, 10.94], [-0.0, 3.77, 11.82], [0.0, 2.52, 12.71], [1.26, 2.52, 13.6], [-1.26, 1.26, 14.49], [0.0, 3.77, 15.38], [0.0, 2.52, 16.27], [1.26, 2.52, 17.16], [1.25, 3.77, 18.04], [-0.0, 3.77, 18.95], [-0.0, 2.46, 19.82], [1.26, 2.51, 20.73], [0.88, 3.77, 21.56], [-0.25, 3.78, 7.3], [1.15, 3.77, 8.07], [-0.01, 0.2, 33.02], [0.0, 2.71, 30.71], [0.0, 0.19, 28.38], [-0.0, 2.7, 26.0], [-0.0, 0.19, 23.4]], "relaxed_positions_A": [[0.15, 1.26, 8.32], [2.51, 2.52, 9.15], [-1.26, 2.52, 10.05], [-1.26, 3.77, 10.94], [-0.0, 1.26, 11.82], [0.0, 0.0, 12.71], [-1.26, 2.52, 13.6], [1.26, 1.26, 14.49], [0.0, 1.26, 15.38], [0.0, 0.0, 16.27], [-1.26, 2.52, 17.16], [-1.25, 3.77, 18.05], [-0.0, 1.26, 18.92], [0.0, 0.06, 19.83], [-1.26, 2.51, 20.74], [-0.88, 3.77, 21.57], [-0.25, 1.26, 7.3], [1.15, 1.26, 8.07], [0.15, 3.78, 8.32], [-0.01, 2.52, 9.15], [1.26, 2.52, 10.05], [-1.26, 1.26, 10.94], [-0.0, 3.77, 11.82], [0.0, 2.52, 12.71], [1.26, 2.52, 13.6], [-1.26, 1.26, 14.49], [0.0, 3.77, 15.38], [0.0, 2.52, 16.27], [1.26, 2.52, 17.16], [1.25, 3.77, 18.05], [-0.0, 3.77, 18.96], [-0.0, 2.46, 19.83], [1.26, 2.51, 20.74], [0.88, 3.77, 21.57], [-0.25, 3.78, 7.3], [1.15, 3.77, 8.07], [-0.01, 0.14, 33.24], [-0.0, 2.65, 30.94], [0.0, 0.13, 28.6], [-0.0, 2.67, 26.1], [-0.0, 0.16, 23.43]], "largest_force_eV_per_A": 0.041}, "notes_on_the_results": {"warnings": ["Alone, the slab of C has states deep in its gap, as a face that isn't fully reconstructed does. Its bare levels, the dipole and the work may therefore be far from a real surface's, and so may the line-up where the crystals hardly bond."]}, "run_times": ["structure search with the learned potential PET-MAD and D3 (41 atoms): 166 s on 16 vCPUs (AMD EPYC).", "r²SCAN+rVV10 potentials and edges of a bulk crystal in our DFT code (2 atoms): 7 s on 16 vCPUs (AMD EPYC).", "HSE06 band edges of a bulk crystal in our DFT code (2 atoms): 4 s on 16 vCPUs (AMD EPYC).", "r²SCAN+rVV10 relaxation of a slab in our DFT code, 2 runs (36 to 41 atoms): 91 to 97 s each on 16 vCPUs (AMD EPYC).", "r²SCAN+rVV10 single point of a slab in our DFT code, 2 runs (36 to 41 atoms): 14 to 41 s each on 16 vCPUs (AMD EPYC).", "r²SCAN+rVV10 relaxation of a slab in our DFT code (5 atoms): 39 s on 16 vCPUs (AMD EPYC).", "r²SCAN+rVV10 single point of a slab in our DFT code (5 atoms): 22 s on 16 vCPUs (AMD EPYC)."]}